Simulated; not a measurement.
{"property": "energy of slip along a plane", "host": "Al", "host_structure": "fcc", "slip": "slip by 1/6[1 1 -2] on (1 1 1)", "series": ["The slip by 1/6[1 1 -2] on (1 1 1) in fcc crystals", "Slip in fcc Al"], "definition": "It's the generalised stacking-fault energy: the excess over the perfect crystal, for each unit of area, as the crystal above a plane slips on that below. Its highest value is the unstable fault energy, and isn't a dislocation's Peierls barrier. On the straight path the atoms and the cell relax only along the normal. No atom relaxes along the vector, and the plane keeps its smallest cell, so a lower route may exist.", "method": "r²SCAN, with plane waves and PAW, in a leaning periodic cell of 10 atoms with no vacuum, and one slip plane in its 23 Å. The learned potential PET-MAD mapped 77 shifts, up to 0.6 Å to either side of the straight path. It found no route over 4% lower, and r²SCAN's top fell by under 2% when it was shaken and freed sideways. The plane waves faded out smoothly about a cutoff of 300 eV, with Gaussian smearing of 0.2 eV, and energies are taken to zero width. It was relaxed on 30×30×4 (generalised) k-points, and its energy is on 43×43×6 (generalised). The DFT code's search for lower electronic states ran on each final structure, and included magnetic ones. PBEsol, RPBE and LDA repeated the highest points and the end as single points on r²SCAN's structures, at 300, 300 and 300 eV. The structures were scaled by 1.005 for PBEsol, 1.018 for RPBE and 0.997 for LDA, which brings the pure host to that functional's own volume. There is no spin–orbit coupling, and no vibration or temperature. Neighbours are listed out to 3.45 Å, or to 1.22 times the nearest one's distance if that is more.", "known_errors": "The energy of slip hasn't been checked against measurements. Cells half as long again moved six curves' tops by 0.3% on average. A search on a wider grid, with about four times the points, found no lower unbroken path for any of 20 curves drawn at random.", "geometry_r2SCAN": {"vector_in_the_printed_cells_ang": [1.412, 0.816, 0.0], "its_length_ang": 1.631, "gap_between_the_atomic_planes_ang": 2.307}, "straight_path": {"highest_energy_mJ_per_m2": {"r2SCAN": 218, "PBEsol": 170, "RPBE": 155, "LDA": 172}, "agreement": "The methods agree on the sign. They span 63, or 35% of their mean size.", "its_share_of_the_vector": 0.62, "steepest_slope_r2SCAN_GPa": 3.43, "curve_r2SCAN": {"share_of_the_vector": [0.1, 0.2, 0.3, 0.4, 0.5, 0.6, 0.62, 0.7, 0.8, 0.9, 1.0], "energy_mJ_per_m2": [20.4, 67.8, 123, 171, 204, 217, 218, 211, 191, 168, 157], "restoring_stress_GPa": [2.28, 3.32, 3.3, 2.56, 1.44, 0.22, -0.02, -0.84, -1.44, -1.24, 0.0], "expansion_along_the_normal_ang": [0.0, 0.02, 0.05, 0.07, 0.09, 0.09, 0.09, 0.08, 0.07, 0.05, 0.04], "shortest_distance_across_the_plane_ang": ["Al–Al 2.79", "Al–Al 2.77", "Al–Al 2.77", "Al–Al 2.77", "Al–Al 2.77", "Al–Al 2.78", "Al–Al 2.78", "Al–Al 2.78", "Al–Al 2.79", "Al–Al 2.81", "Al–Al 2.85"]}, "at_the_highest_point_r2SCAN": {"on_the_coarser_mesh_mJ_per_m2": 219, "nearest_inequivalent_atoms": [{"element": "Al", "height_ang": -3.51, "neighbours_ang": "9 Al at 2.824, 3 Al at 2.830"}, {"element": "Al", "height_ang": -1.19, "neighbours_ang": "2 Al at 2.780, 6 Al at 2.825, 3 Al at 2.830, 1 Al at 3.280"}], "cell_ang": [[2.825, 0.0, 0.0], [1.412, 2.446, 0.0], [-0.537, 1.321, 23.154]], "atoms_ang": ["Al 1.412 0.815 1.110", "Al 2.825 1.631 3.416", "Al 1.412 2.446 5.723", "Al 1.412 0.815 8.026", "Al 2.825 1.631 10.339", "Al 2.288 2.952 12.726", "Al 2.288 1.321 15.039", "Al 0.876 2.137 17.342", "Al 2.288 2.952 19.649", "Al 2.288 1.321 21.955"]}}, "energy_at_the_straight_path's_end_mJ_per_m2": {"r2SCAN": 157, "PBEsol": 126, "RPBE": 118, "LDA": 132}, "perfect_crystal_r2SCAN": {"space_group": "Fm-3m (225)", "unstrained_cell_to_which_the_indices_refer": {"a_ang": 3.995, "b_ang": 3.995, "c_ang": 3.995, "alpha": 90.0, "beta": 90.0, "gamma": 90.0}, "bulk_modulus_at_fixed_shape_and_sites_GPa": 92, "atoms": [{"element": "Al", "neighbours_ang": "12 Al at 2.825"}]}, "run_times": ["r²SCAN relaxation of the perfect crystal, in the DFT code (1 atoms): 9 s on 8 vCPUs (AMD EPYC).", "a search of paths of slip on the learned potential PET-MAD (6 atoms): 17 s on 16 vCPUs (Intel Xeon).", "r²SCAN single points of the perfect crystal, in the DFT code (10 atoms): 78 s on 8 vCPUs (AMD EPYC 9755).", "r²SCAN relaxations and single points along a slip, in the DFT code, 3 runs (10 atoms): 158 to 1,332 s each on 16 vCPUs (AMD EPYC 9755).", "PBEsol search for the perfect crystal's volume, in the DFT code (1 atoms): 4 s on 8 vCPUs (AMD EPYC).", "PBEsol single points on r²SCAN's structures, in the DFT code (10 atoms): 110 s on 16 vCPUs (AMD EPYC 9755).", "RPBE search for the perfect crystal's volume, in the DFT code (1 atoms): 5 s on 8 vCPUs (AMD EPYC).", "RPBE single points on r²SCAN's structures, in the DFT code (10 atoms): 142 s on 16 vCPUs (AMD EPYC 9755).", "LDA search for the perfect crystal's volume, in the DFT code (1 atoms): 4 s on 8 vCPUs (AMD EPYC).", "LDA single points on r²SCAN's structures, in the DFT code (10 atoms): 131 s on 16 vCPUs (AMD EPYC 9755)."]}